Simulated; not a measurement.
{"material": "amorphous Ge₃₁Si₂₀S₄₀.₂Se₈.₈", "family": "chalcogenide glasses", "design": {"Ge": 31, "As": 0, "Sb": 0, "Si": 20, "Ga": 0, "chalcogens": {"S": 82, "Se": 18}}, "nominal_atomic_percent": {"Ge": 31, "Si": 20, "S": 40.18, "Se": 8.82}, "method": "One small cell of this glass, which a learned potential quenched from the melt. r²SCAN-D3 in the DFT code relaxed the atoms without spin, in a cell whose volume the potential had set, and HSE06 was run on the result. A gap lies between a cell's highest filled and lowest empty levels at Γ. The gap without tail states leaves about four orbitals per hundred atoms out of each band. The formation energy is from the elements' crystals, with no correction. The quench is many orders of magnitude faster than any real melt's, and the glass has no hydrogen or pores, so a deposited film may be denser or lighter. This composition may crystallise or unmix when it is really melted. In tests r²SCAN-D3 lowered the potential's resting cells by 20 to 75 meV/atom, so the potential's structures are approximate.", "check_against_measurements": "None of these values has been checked against measurements.", "atoms_in_the_cell": {"Ge": 25, "S": 33, "Se": 7, "Si": 16}, "shows_crystalline_order": false, "formation_energy_ev_per_atom": -0.264, "r2scan_gap_ev": 1.17, "r2scan_gap_without_tail_states_ev": 1.908, "hse06_gap_ev": 1.575, "hse06_gap_without_tail_states_ev": 2.336, "relaxation": {"converged": true, "steps": 18, "energy_change_ev": -2.689, "largest_force_left_ev_per_angstrom": 0.042}, "structure_from_the_learned_potential": {"cubic_cell_side_angstrom": 13.22, "positions_angstrom": {"Ge": [[1.044, 9.093, 9.074], [1.244, 3.348, 2.577], [7.317, 11.03, 3.956], [4.56, 8.646, 9.731], [10.416, 6.026, 10.144], [0.187, 5.168, 8.399], [8.09, 5.475, 10.993], [4.348, 13.125, 6.268], [7.346, 3.112, 11.606], [2.581, 4.146, 12.343], [4.327, 5.93, 2.767], [9.582, 9.778, 8.755], [5.074, 6.471, 8.504], [2.159, 1.173, 6.112], [1.027, 7.57, 11.036], [4.064, 10.664, 6.389], [1.816, 3.507, 7.178], [11.785, 7.51, 11.567], [4.846, 8.345, 12.179], [12.787, 1.518, 11.042], [4.095, 4.11, 8.065], [3.162, 9.725, 4.147], [7.961, 3.552, 6.208], [11.166, 0.878, 2.442], [6.971, 7.089, 12.54]], "S": [[11.369, 10.93, 7.715], [1.792, 5.706, 9.992], [2.672, 5.935, 0.787], [11.818, 5.16, 5.496], [7.784, 1.065, 7.13], [12.221, 1.011, 4.509], [6.515, 6.278, 1.471], [11.597, 9.356, 1.588], [5.631, 7.415, 6.434], [0.471, 7.058, 3.218], [8.183, 2.602, 4.106], [6.45, 9.689, 9.036], [5.063, 2.311, 9.195], [2.216, 4.885, 5.26], [0.089, 12.177, 10.609], [5.809, 13.138, 4.4], [13.084, 12.71, 1.135], [7.157, 5.758, 8.954], [3.42, 12.127, 9.525], [11.094, 9.636, 10.808], [4.755, 3.679, 2.434], [7.762, 3.13, 0.678], [1.619, 1.818, 9.979], [7.826, 10.193, 6.091], [10.679, 8.428, 4.782], [10.497, 6.334, 1.86], [0.786, 12.935, 7.26], [5.164, 4.166, 12.139], [3.27, 12.475, 1.701], [2.292, 2.103, 0.7], [9.103, 12.525, 4.289], [11.702, 4.232, 9.657], [1.838, 9.48, 0.705]], "Se": [[9.973, 7.208, 7.944], [0.461, 7.778, 6.778], [8.546, 8.839, 13.028], [12.222, 2.976, 1.333], [1.035, 10.861, 4.127], [5.37, 3.475, 5.996], [5.43, 10.136, 0.475]], "Si": [[3.078, 10.186, 8.569], [12.474, 10.555, 9.45], [11.656, 7.757, 2.991], [6.067, 9.442, 6.94], [6.014, 4.263, 0.871], [2.622, 7.781, 12.865], [3.531, 10.358, 1.719], [0.488, 6.046, 5.072], [0.31, 1.45, 0.22], [10.548, 7.903, 0.374], [7.745, 0.74, 4.947], [11.502, 7.146, 6.265], [1.04, 1.286, 3.991], [1.516, 13.071, 9.217], [5.682, 1.577, 7.322], [1.409, 12.592, 2.697]]}}, "structure_relaxed_by_dft": {"cubic_cell_side_angstrom": 13.22, "positions_angstrom": {"Ge": [[1.217, 8.898, 8.721], [1.585, 3.299, 2.387], [7.331, 11.372, 4.11], [4.745, 8.961, 9.884], [10.455, 6.223, 10.122], [0.099, 5.433, 8.567], [8.171, 5.4, 11.03], [4.455, 0.077, 6.379], [7.61, 2.919, 11.576], [2.936, 3.856, 12.008], [4.325, 5.851, 2.432], [9.763, 10.092, 8.497], [5.152, 6.68, 8.715], [2.271, 1.388, 6.159], [1.196, 7.76, 10.989], [4.1, 10.727, 6.406], [1.665, 3.688, 7.262], [11.896, 7.812, 11.462], [4.898, 8.45, 12.337], [12.638, 1.193, 10.981], [3.955, 4.477, 8.041], [2.885, 9.389, 4.519], [7.945, 4.032, 6.271], [11.345, 0.95, 2.45], [6.987, 7.068, 12.508]], "S": [[11.61, 11.185, 7.621], [1.558, 5.565, 10.47], [2.811, 5.705, 0.495], [11.683, 4.806, 6.03], [7.775, 1.671, 7.216], [12.344, 1.242, 4.493], [6.671, 6.149, 1.439], [11.29, 8.932, 1.902], [5.549, 7.55, 6.636], [12.924, 5.952, 2.923], [8.278, 2.999, 4.2], [6.705, 9.76, 9.142], [4.868, 2.661, 9.205], [1.946, 5.011, 5.299], [0.38, 12.119, 10.583], [5.881, 0.284, 4.486], [13.175, 12.714, 1.295], [7.106, 5.585, 9.047], [3.676, 12.296, 9.623], [11.204, 9.862, 10.665], [4.924, 3.578, 2.384], [8.054, 2.894, 0.693], [1.51, 1.925, 10.042], [7.927, 10.28, 6.131], [9.643, 7.009, 4.368], [10.169, 5.979, 1.032], [1.06, 13.018, 7.301], [5.56, 4.068, 12.132], [3.35, 12.242, 1.879], [2.435, 1.94, 0.474], [9.139, 12.872, 4.484], [11.496, 4.34, 9.604], [1.874, 9.05, 1.14]], "Se": [[9.752, 7.425, 7.93], [12.875, 7.987, 5.796], [8.514, 8.921, 12.736], [12.502, 2.977, 1.254], [0.879, 10.791, 4.148], [5.266, 3.834, 6.006], [5.482, 9.734, 1.059]], "Si": [[3.167, 10.363, 8.648], [12.754, 10.514, 9.278], [11.045, 6.97, 2.727], [6.141, 9.612, 7.064], [6.342, 4.062, 0.909], [2.677, 7.719, 12.922], [3.494, 10.1, 2.2], [0.058, 5.873, 5.023], [0.406, 1.316, 0.089], [10.461, 7.927, 0.199], [7.801, 1.143, 5.03], [10.955, 6.829, 6.078], [1.195, 1.391, 3.968], [1.771, 13.188, 9.284], [5.586, 1.949, 7.362], [1.515, 12.557, 2.898]]}}, "run_times": ["a learned potential's quench at 0.5 K/ps in LAMMPS, 4 melts to a run, 4 runs (399 to 401 atoms): 8,189 to 8,534 s each on 4 vCPUs (AMD EPYC).", "a learned potential's quench of 6 small cells in LAMMPS (80 atoms): 407 s on 4 vCPUs (AMD EPYC).", "r²SCAN-D3 relaxation, 6 runs (79 to 81 atoms): 103 to 191 s each on 16 vCPUs (AMD EPYC).", "r²SCAN-D3 single point, 6 runs (79 to 81 atoms): 8 to 11 s each on 16 vCPUs (AMD EPYC).", "HSE06 single point, 6 runs (79 to 81 atoms): 21 to 38 s each on 16 vCPUs (AMD EPYC)."]}